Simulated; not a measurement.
{"series": "Ordered monolayers: R = 1H,1H,2H,2H-perfluorodecyl; bare WC(0001), ending in W; 3.42 molecules per nm²", "what_changes": "the head", "about": "These values are gathered from the members' own records, and the series may have further members that aren't given here. A pair of members is compared in the methods that have both. The methods disagree on it if two put it in opposite orders, each by more than any stated margin, and it's otherwise too close to tell if one is within that margin. Signs are counted likewise. A percentage is null where the mean size is within the margin. Agreement between methods doesn't show that they're right.", "quantities": [{"quantity": "the energy of the equation, per molecule, in eV", "methods_and_checks": ["Plane-wave PAW DFT in VASP 6.6.1, at 0 K with no vibrations. rev-vdW-DF2 relaxed the structures, and r²SCAN+rVV10, optB88-vdW and BEEF-vdW are single points on those. These calculations missed our marks against measured monolayers, as their changes of work function are off by 69 to 87%, mostly too negative, and their energies are unchecked. A second, harder search of 55 random layers found a packing over 0.1 eV lower for 3 of them, by up to 0.3 eV (16%). It moved their changes of work function, which depend strongly on the packing, by about 0.14 eV (12%) on average, and by up to 1.6 eV."], "members": [{"member": "R–COOH → RCOO* + ½ H₂", "note": "A carboxylate has bent over, and binds through its carbon too, with two single C–O bonds. Its dipole is unlike the upright form's.", "rev-vdW-DF2": -2.48, "r²SCAN+rVV10": -2.67, "optB88-vdW": -2.98, "BEEF-vdW": -2.03}, {"member": "R–NH₂ → RNH₂*", "rev-vdW-DF2": -1.97, "r²SCAN+rVV10": -2.17, "optB88-vdW": -2.44, "BEEF-vdW": -1.89}, {"member": "R–PO(OH)₂ → RPO₃H* + ½ H₂", "rev-vdW-DF2": -3.34, "r²SCAN+rVV10": -3.58, "optB88-vdW": -3.95, "BEEF-vdW": -3.05}, {"member": "R–SH → RS* + ½ H₂", "rev-vdW-DF2": -3.18, "r²SCAN+rVV10": -3.49, "optB88-vdW": -3.56, "BEEF-vdW": -2.92}], "agreement": {"margin": 0.1, "all methods": {"on_each_member's_sign": {"agree": 4, "disagree": 0}, "on_each_pair's_order": {"agree": 5, "disagree": 0, "too_close_to_tell": 1}}, "r²SCAN+rVV10 against rev-vdW-DF2": {"on_each_member's_sign": {"agree": 4, "disagree": 0}, "on_each_pair's_order": {"agree": 5, "disagree": 0, "too_close_to_tell": 1}, "mean_difference": -0.235, "mean_absolute_difference_as_percent_of_the_mean_size": 8.6, "mean_absolute_difference_in_changes_between_members_as_percent_of_their_mean_size": 8.3}, "optB88-vdW against rev-vdW-DF2": {"on_each_member's_sign": {"agree": 4, "disagree": 0}, "on_each_pair's_order": {"agree": 6, "disagree": 0}, "mean_difference": -0.49, "mean_absolute_difference_as_percent_of_the_mean_size": 17.9, "mean_absolute_difference_in_changes_between_members_as_percent_of_their_mean_size": 15.0}, "BEEF-vdW against rev-vdW-DF2": {"on_each_member's_sign": {"agree": 4, "disagree": 0}, "on_each_pair's_order": {"agree": 6, "disagree": 0}, "mean_difference": 0.27, "mean_absolute_difference_as_percent_of_the_mean_size": 9.8, "mean_absolute_difference_in_changes_between_members_as_percent_of_their_mean_size": 23.7}}}, {"quantity": "the change of work function, in eV", "methods_and_checks": ["Plane-wave PAW DFT in VASP 6.6.1, at 0 K with no vibrations. rev-vdW-DF2 relaxed the structures, and r²SCAN+rVV10, optB88-vdW and BEEF-vdW are single points on those. These calculations missed our marks against measured monolayers, as their changes of work function are off by 69 to 87%, mostly too negative, and their energies are unchecked. A second, harder search of 55 random layers found a packing over 0.1 eV lower for 3 of them, by up to 0.3 eV (16%). It moved their changes of work function, which depend strongly on the packing, by about 0.14 eV (12%) on average, and by up to 1.6 eV."], "members": [{"member": "R–COOH → RCOO* + ½ H₂", "note": "A carboxylate has bent over, and binds through its carbon too, with two single C–O bonds. Its dipole is unlike the upright form's.", "rev-vdW-DF2": 0.36, "r²SCAN+rVV10": 0.23, "optB88-vdW": 0.44, "BEEF-vdW": 0.5}, {"member": "R–NH₂ → RNH₂*", "rev-vdW-DF2": -1.34, "r²SCAN+rVV10": -1.45, "optB88-vdW": -1.33, "BEEF-vdW": -1.24}, {"member": "R–PO(OH)₂ → RPO₃H* + ½ H₂", "rev-vdW-DF2": -0.72, "r²SCAN+rVV10": -0.89, "optB88-vdW": -0.69, "BEEF-vdW": -0.6}, {"member": "R–SH → RS* + ½ H₂", "rev-vdW-DF2": -0.7, "r²SCAN+rVV10": -0.95, "optB88-vdW": -0.67, "BEEF-vdW": -0.61}], "agreement": {"margin": 0.3, "all methods": {"on_each_member's_sign": {"agree": 3, "disagree": 0, "too_close_to_tell": 1}, "on_each_pair's_order": {"agree": 5, "disagree": 0, "too_close_to_tell": 1}}, "r²SCAN+rVV10 against rev-vdW-DF2": {"on_each_member's_sign": {"agree": 3, "disagree": 0, "too_close_to_tell": 1}, "on_each_pair's_order": {"agree": 5, "disagree": 0, "too_close_to_tell": 1}, "mean_difference": -0.165, "mean_absolute_difference_as_percent_of_the_mean_size": 21.2, "mean_absolute_difference_in_changes_between_members_as_percent_of_their_mean_size": 9.0}, "optB88-vdW against rev-vdW-DF2": {"on_each_member's_sign": {"agree": 4, "disagree": 0}, "on_each_pair's_order": {"agree": 5, "disagree": 0, "too_close_to_tell": 1}, "mean_difference": 0.0375, "mean_absolute_difference_as_percent_of_the_mean_size": 4.8, "mean_absolute_difference_in_changes_between_members_as_percent_of_their_mean_size": 4.1}, "BEEF-vdW against rev-vdW-DF2": {"on_each_member's_sign": {"agree": 4, "disagree": 0}, "on_each_pair's_order": {"agree": 5, "disagree": 0, "too_close_to_tell": 1}, "mean_difference": 0.113, "mean_absolute_difference_as_percent_of_the_mean_size": 14.4, "mean_absolute_difference_in_changes_between_members_as_percent_of_their_mean_size": 3.3}}}]}